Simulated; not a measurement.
{"series": "Wet etching by OH⁻, with 1 further water molecule: SiF₃ bound to another Si through O", "what_changes": "the group that leaves", "about": "These values are gathered from the members' own records, and the series may have further members that aren't given here. A pair of members is compared in the methods that have both. The methods disagree on it if two put it in opposite orders, each by more than any stated margin, and it's otherwise too close to tell if one is within that margin. Signs are counted likewise. A percentage is null where the mean size is within the margin. Agreement between methods doesn't show that they're right.", "quantities": [{"quantity": "the free-energy barrier at 25 °C, in kJ/mol, as the largest rise from the separate reactants, their complex or an intermediate", "methods_and_checks": ["Each cluster is a free molecule, whose name gives the bond that breaks after a dash, or as atoms 1 and 2 of its SMILES, and one step's rate isn't a film's etch rate. The functionals' values are def2-TZVPD single points by PySCF 2.15.1, in SMD water unless another continuum is named, on B3LYP-D4's structures, which a learned potential proposed, and with B3LYP-D4's vibrations. Any CCSD(T) is Psi4 1.11's DLPNO, with MP2's correction to the basis limit and ωB97M-V's solvation. The separate reactants are the cluster alone, and the etchant with its waters, each at 1 mol/L but for water, which is pure. Every method's barrier is along the path whose top is the lowest found by ωB97M-V, though it may start from a minimum beside that path, and every method's highest free energy is on that same path, which needn't be the lowest by the other methods. These calculations missed their check against measurements. ωB97M-V's barriers are 13 kJ/mol (17%) off on average for molecules in water, and order 49 of 53 clearly different pairs rightly, but its differences are about as far off as the measured ones are large. Against films' etch rates it's 27 kJ/mol (30%) off for Si, Ge and their compounds, and 44 (54%) too low for metals' oxides. It orders only 24 of 35 clear pairs of films rightly, and wrongly makes nitride faster than silica in dilute HF, and Ge slower than Si in H₂O₂.", "The continuum alone hydrates a small ion too weakly, so with few waters the separate reactants lie too high, by tens of kJ/mol where there are none, and the levels above them are too low. The barrier can still be much higher, with so little water to carry a proton or hydrate the group that leaves.", "Water's own path also runs in such a bath, so a barrier above water's doesn't mean that this etchant slows the step."], "members": [{"member": "SiF₃–OSiH₃", "note": "Associative.", "ωB97M-V": 86.1, "PBE0-D3(BJ)": 78.9, "r²SCAN-D4": 77.2, "LC-ωPBE-D3(BJ)": 89.8, "CCSD(T)": 84.3, "ωB97M-V in C-PCM": 84.7}, {"member": "SiF₃–OSi(OH)₃", "note": "Associative.", "ωB97M-V": 88.6, "PBE0-D3(BJ)": 88.4, "r²SCAN-D4": 81.8, "LC-ωPBE-D3(BJ)": 86.8, "CCSD(T)": 97.7, "ωB97M-V in C-PCM": 88.9}], "agreement": {"margin": 4.0, "all methods": {"on_each_member's_sign": {"agree": 2, "disagree": 0}, "on_each_pair's_order": {"agree": 0, "disagree": 0, "too_close_to_tell": 1}}, "PBE0-D3(BJ) against ωB97M-V": {"on_each_member's_sign": {"agree": 2, "disagree": 0}, "on_each_pair's_order": {"agree": 0, "disagree": 0, "too_close_to_tell": 1}, "mean_difference": -3.7, "mean_absolute_difference_as_percent_of_the_mean_size": 4.2, "mean_absolute_difference_in_changes_between_members_as_percent_of_their_mean_size": null}, "r²SCAN-D4 against ωB97M-V": {"on_each_member's_sign": {"agree": 2, "disagree": 0}, "on_each_pair's_order": {"agree": 0, "disagree": 0, "too_close_to_tell": 1}, "mean_difference": -7.85, "mean_absolute_difference_as_percent_of_the_mean_size": 9.0, "mean_absolute_difference_in_changes_between_members_as_percent_of_their_mean_size": null}, "LC-ωPBE-D3(BJ) against ωB97M-V": {"on_each_member's_sign": {"agree": 2, "disagree": 0}, "on_each_pair's_order": {"agree": 0, "disagree": 0, "too_close_to_tell": 1}, "mean_difference": 0.95, "mean_absolute_difference_as_percent_of_the_mean_size": 3.1, "mean_absolute_difference_in_changes_between_members_as_percent_of_their_mean_size": null}, "CCSD(T) against ωB97M-V": {"on_each_member's_sign": {"agree": 2, "disagree": 0}, "on_each_pair's_order": {"agree": 0, "disagree": 0, "too_close_to_tell": 1}, "mean_difference": 3.65, "mean_absolute_difference_as_percent_of_the_mean_size": 6.2, "mean_absolute_difference_in_changes_between_members_as_percent_of_their_mean_size": null}, "ωB97M-V in C-PCM against ωB97M-V": {"on_each_member's_sign": {"agree": 2, "disagree": 0}, "on_each_pair's_order": {"agree": 0, "disagree": 0, "too_close_to_tell": 1}, "mean_difference": -0.55, "mean_absolute_difference_as_percent_of_the_mean_size": 1.0, "mean_absolute_difference_in_changes_between_members_as_percent_of_their_mean_size": null}}}, {"quantity": "the path's highest free energy above the separate reactants at 25 °C, in kJ/mol", "methods_and_checks": ["Each cluster is a free molecule, whose name gives the bond that breaks after a dash, or as atoms 1 and 2 of its SMILES, and one step's rate isn't a film's etch rate. The functionals' values are def2-TZVPD single points by PySCF 2.15.1, in SMD water unless another continuum is named, on B3LYP-D4's structures, which a learned potential proposed, and with B3LYP-D4's vibrations. Any CCSD(T) is Psi4 1.11's DLPNO, with MP2's correction to the basis limit and ωB97M-V's solvation. The separate reactants are the cluster alone, and the etchant with its waters, each at 1 mol/L but for water, which is pure. Every method's barrier is along the path whose top is the lowest found by ωB97M-V, though it may start from a minimum beside that path, and every method's highest free energy is on that same path, which needn't be the lowest by the other methods. These calculations missed their check against measurements. ωB97M-V's barriers are 13 kJ/mol (17%) off on average for molecules in water, and order 49 of 53 clearly different pairs rightly, but its differences are about as far off as the measured ones are large. Against films' etch rates it's 27 kJ/mol (30%) off for Si, Ge and their compounds, and 44 (54%) too low for metals' oxides. It orders only 24 of 35 clear pairs of films rightly, and wrongly makes nitride faster than silica in dilute HF, and Ge slower than Si in H₂O₂.", "The continuum alone hydrates a small ion too weakly, so with few waters the separate reactants lie too high, by tens of kJ/mol where there are none, and the levels above them are too low. The barrier can still be much higher, with so little water to carry a proton or hydrate the group that leaves.", "Water's own path also runs in such a bath, so a barrier above water's doesn't mean that this etchant slows the step."], "members": [{"member": "SiF₃–OSiH₃", "ωB97M-V": 28.4, "PBE0-D3(BJ)": 30.8, "r²SCAN-D4": 26.5, "LC-ωPBE-D3(BJ)": 31.6, "CCSD(T)": 30.5, "ωB97M-V in C-PCM": 31.7}, {"member": "SiF₃–OSi(OH)₃", "ωB97M-V": -26.5, "PBE0-D3(BJ)": -20.7, "r²SCAN-D4": -31.5, "LC-ωPBE-D3(BJ)": -25.8, "CCSD(T)": -11.0, "ωB97M-V in C-PCM": -44.2}], "agreement": {"margin": 4.0, "all methods": {"on_each_member's_sign": {"agree": 2, "disagree": 0}, "on_each_pair's_order": {"agree": 1, "disagree": 0}}, "PBE0-D3(BJ) against ωB97M-V": {"on_each_member's_sign": {"agree": 2, "disagree": 0}, "on_each_pair's_order": {"agree": 1, "disagree": 0}, "mean_difference": 4.1, "mean_absolute_difference_as_percent_of_the_mean_size": 14.9, "mean_absolute_difference_in_changes_between_members_as_percent_of_their_mean_size": 6.2}, "r²SCAN-D4 against ωB97M-V": {"on_each_member's_sign": {"agree": 2, "disagree": 0}, "on_each_pair's_order": {"agree": 1, "disagree": 0}, "mean_difference": -3.45, "mean_absolute_difference_as_percent_of_the_mean_size": 12.6, "mean_absolute_difference_in_changes_between_members_as_percent_of_their_mean_size": 5.6}, "LC-ωPBE-D3(BJ) against ωB97M-V": {"on_each_member's_sign": {"agree": 2, "disagree": 0}, "on_each_pair's_order": {"agree": 1, "disagree": 0}, "mean_difference": 1.95, "mean_absolute_difference_as_percent_of_the_mean_size": 7.1, "mean_absolute_difference_in_changes_between_members_as_percent_of_their_mean_size": 4.6}, "CCSD(T) against ωB97M-V": {"on_each_member's_sign": {"agree": 2, "disagree": 0}, "on_each_pair's_order": {"agree": 1, "disagree": 0}, "mean_difference": 8.8, "mean_absolute_difference_as_percent_of_the_mean_size": 32.1, "mean_absolute_difference_in_changes_between_members_as_percent_of_their_mean_size": 24.4}, "ωB97M-V in C-PCM against ωB97M-V": {"on_each_member's_sign": {"agree": 2, "disagree": 0}, "on_each_pair's_order": {"agree": 1, "disagree": 0}, "mean_difference": -7.2, "mean_absolute_difference_as_percent_of_the_mean_size": 38.3, "mean_absolute_difference_in_changes_between_members_as_percent_of_their_mean_size": 38.3}}}]}